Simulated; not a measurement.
{"series": "Paramagnetic pairs with an interstitial H in β-Ga₂O₃, at the charge 0", "what_changes": "its partner (a small v is a vacancy)", "about": "These values are gathered from the members' own records, and the series may have further members that aren't given here. A pair of members is compared in the methods that have both. The methods disagree on it if two put it in opposite orders, each by more than any stated margin, and it's otherwise too close to tell if one is within that margin. Signs are counted likewise. A percentage is null where the mean size is within the margin. Agreement between methods doesn't show that they're right.", "quantities": [{"quantity": "the principal hyperfine coupling of ⁶⁹Ga, for the shell and along the axis where it's largest in HSE06, in MHz", "methods_and_checks": ["These are calculated by DFT in VASP, in HSE06, a dielectric-dependent PBE0, r²SCAN and PBEsol, all at HSE06's static structure, with no spin–orbit coupling. Even in the hybrids, a small isotropic part can be off by tens of per cent or more for that reason, as each record's tests on radicals show. Each cell has one k-point. For the same spin density a coupling goes as 1/S. Against measured couplings, HSE06's median error in size was 7% for nuclei other than transition-metal guests' own, which passed our check, and 39% for those, which missed it: d³ and d⁵ ions were too small, and the d⁷ and d⁸ ions of Co, Ni and Cu too large."], "members": [{"member": "C_O, S = 1/2", "note": "on site 1 of O's 3 kinds (3 Ga at a mean 1.91 Å in the crystal); never the lowest charge", "HSE06": 242.0, "DD-PBE0": 245.0, "r²SCAN": 206.0, "PBEsol": 218.0}, {"member": "Fe_Ga, S = 2", "note": "on site 2 of Ga's 2 kinds (6 O at a mean 2.00 Å in the crystal)", "HSE06": 10.9, "DD-PBE0": 10.6, "r²SCAN": 13.8, "PBEsol": 13.0}, {"member": "Li_Ga, S = 1/2", "note": "on site 1 of Ga's 2 kinds (4 O at a mean 1.84 Å in the crystal)", "HSE06": -81.3, "DD-PBE0": -81.1, "r²SCAN": -82.5, "PBEsol": -69.1}], "agreement": {"margin": 1.0, "all methods": {"on_each_member's_sign": {"agree": 3, "disagree": 0}, "on_each_pair's_order": {"agree": 3, "disagree": 0}}, "DD-PBE0 against HSE06": {"on_each_member's_sign": {"agree": 3, "disagree": 0}, "on_each_pair's_order": {"agree": 3, "disagree": 0}, "mean_difference": 0.967, "mean_absolute_difference_as_percent_of_the_mean_size": 1.0, "mean_absolute_difference_in_changes_between_members_as_percent_of_their_mean_size": 1.0}, "r²SCAN against HSE06": {"on_each_member's_sign": {"agree": 3, "disagree": 0}, "on_each_pair's_order": {"agree": 3, "disagree": 0}, "mean_difference": -11.4, "mean_absolute_difference_as_percent_of_the_mean_size": 12.0, "mean_absolute_difference_in_changes_between_members_as_percent_of_their_mean_size": 12.0}, "PBEsol against HSE06": {"on_each_member's_sign": {"agree": 3, "disagree": 0}, "on_each_pair's_order": {"agree": 3, "disagree": 0}, "mean_difference": -3.23, "mean_absolute_difference_as_percent_of_the_mean_size": 11.5, "mean_absolute_difference_in_changes_between_members_as_percent_of_their_mean_size": 11.2}}}, {"quantity": "the principal hyperfine coupling of ¹⁷O, for the shell and along the axis where it's largest in HSE06, in MHz", "methods_and_checks": ["These are calculated by DFT in VASP, in HSE06, a dielectric-dependent PBE0, r²SCAN and PBEsol, all at HSE06's static structure, with no spin–orbit coupling. Even in the hybrids, a small isotropic part can be off by tens of per cent or more for that reason, as each record's tests on radicals show. Each cell has one k-point. For the same spin density a coupling goes as 1/S. Against measured couplings, HSE06's median error in size was 7% for nuclei other than transition-metal guests' own, which passed our check, and 39% for those, which missed it: d³ and d⁵ ions were too small, and the d⁷ and d⁸ ions of Co, Ni and Cu too large."], "members": [{"member": "C_O, S = 1/2", "note": "on site 1 of O's 3 kinds (3 Ga at a mean 1.91 Å in the crystal); never the lowest charge", "HSE06": -34.7, "DD-PBE0": -34.8, "r²SCAN": -36.4, "PBEsol": -32.0}, {"member": "Fe_Ga, S = 2", "note": "on site 2 of Ga's 2 kinds (6 O at a mean 2.00 Å in the crystal)", "HSE06": -14.8, "DD-PBE0": -14.7, "r²SCAN": -16.5, "PBEsol": -16.0}, {"member": "Li_Ga, S = 1/2", "note": "on site 1 of Ga's 2 kinds (4 O at a mean 1.84 Å in the crystal)", "HSE06": -311.0, "DD-PBE0": -315.0, "r²SCAN": -331.0, "PBEsol": -206.0}], "agreement": {"margin": 1.0, "all methods": {"on_each_member's_sign": {"agree": 3, "disagree": 0}, "on_each_pair's_order": {"agree": 3, "disagree": 0}}, "DD-PBE0 against HSE06": {"on_each_member's_sign": {"agree": 3, "disagree": 0}, "on_each_pair's_order": {"agree": 3, "disagree": 0}, "mean_difference": -1.33, "mean_absolute_difference_as_percent_of_the_mean_size": 1.2, "mean_absolute_difference_in_changes_between_members_as_percent_of_their_mean_size": 1.4}, "r²SCAN against HSE06": {"on_each_member's_sign": {"agree": 3, "disagree": 0}, "on_each_pair's_order": {"agree": 3, "disagree": 0}, "mean_difference": -7.8, "mean_absolute_difference_as_percent_of_the_mean_size": 6.5, "mean_absolute_difference_in_changes_between_members_as_percent_of_their_mean_size": 6.2}, "PBEsol against HSE06": {"on_each_member's_sign": {"agree": 3, "disagree": 0}, "on_each_pair's_order": {"agree": 3, "disagree": 0}, "mean_difference": 35.5, "mean_absolute_difference_as_percent_of_the_mean_size": 30.2, "mean_absolute_difference_in_changes_between_members_as_percent_of_their_mean_size": 35.9}}}]}